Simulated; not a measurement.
{"formula": "Y3Ni4", "space_group": "Immm", "property": "plasma frequency and Fermi velocity", "method": {"name": "r²SCAN", "program": "The DFT code and BoltzTraP2 26.3.1", "known_error": "In our tests on 28 metals, its plasma frequencies missed the measured ones by 13% in the median and were mostly too high, most of all in the magnets Fe and FeSn, at 1.7 and 2.6 times the measured."}, "notes": ["BoltzTraP2 interpolated the bands from 1734 irreducible k-points. The sums over the Fermi surface are at 300 K, without spin–orbit coupling. The plasma frequency is Drude's, unscreened. All electrons are taken to have one mean free path λ, which isn't calculated. Correlations that make electrons heavier are left out."], "caution": "The crystal's structure or ground state is in some doubt; see the notes after the results.", "structure": {"cell": {"a": 3.89, "b": 3.935, "c": 17.2}, "sites": [["Y", "2a", 0, 0, 0], ["Y", "4j", 0.5, 0, 0.3167], ["Ni", "4i", 0, 0, 0.434], ["Ni", "4j", 0.5, 0, 0.1401]], "relaxed_in": "r²SCAN", "starting_structure": "a guess, made by putting other elements into another crystal's structure, and relaxing or resizing it with learned potentials"}, "values": {"plasma_frequency_eV": 3.15, "rms_fermi_velocity_1e5_m_per_s": 3.07, "resistivity_times_mean_free_path_1e-16_ohm_m2": 17.1, "lowest_plasma_frequency_eV": 1.89, "highest_plasma_frequency_eV": 3.93, "resistivity_times_mean_free_path_along_best_axis_1e-16_ohm_m2": 12.6, "resistivity_times_mean_free_path_along_worst_axis_1e-16_ohm_m2": 38.0}, "ground_state": {"method": "r²SCAN", "program": "dft", "energy_above_hull_meV_per_atom": 8, "magnetic_order": "none"}, "notes_on_the_results": {"notes": ["The plasma frequency is 3.93 eV along a, 3.30 along b and 1.89 along c, with a root mean square of 3.15. On their own k-mesh, these sums have 0.76 states per eV and atom at the Fermi level.", "The resistivity times λ is 12.6 × 10⁻¹⁶ Ω m² along a, 14.3 along b and 38.0 along c, with a harmonic mean of 17.1.", "The remaining notes are on the crystal's structure and ground state.", "Learned potentials relaxed some other structures of this formula and put them higher, and DFT didn't calculate them, so one may still be lower."]}, "run_times": {"this_property": ["r²SCAN single point with band energies (7 atoms, 392 k-points, bands at 110 k-points): 19 s on 4 vCPUs (AMD EPYC).", "r²SCAN single point with band energies, 7 runs (7 atoms, 392 k-points): from 9 s (bands at 320 k-points) to 17 s (bands at 867 k-points) on 16 vCPUs (AMD EPYC), summing to 85 s.", "BoltzTraP2, band interpolation and Boltzmann transport, 4 runs (7 atoms, 6 bands): from 4 s (110 irreducible k-points) to 17 s (1,734 irreducible k-points) on 4 vCPUs (AMD EPYC), summing to 31 s.", "Together these used 26 vCPU-minutes."]}}